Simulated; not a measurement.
{"series": "Wet etching by HF₂⁻, with no further water molecules: Si(SiH₃)–SiH₃, with H or F on the centre", "what_changes": "the number of F groups on the centre", "about": "These values are gathered from the members' own records, and the series may have further members that aren't given here. A pair of members is compared in the methods that have both. The methods disagree on it if two put it in opposite orders, each by more than any stated margin, and it's otherwise too close to tell if one is within that margin. Signs are counted likewise. A percentage is null where the mean size is within the margin. Agreement between methods doesn't show that they're right.", "quantities": [{"quantity": "the free-energy barrier at 25 °C, in kJ/mol, as the largest rise from the separate reactants, their complex or an intermediate", "methods_and_checks": ["Each cluster is a free molecule, whose name gives the bond that breaks after a dash, or as atoms 1 and 2 of its SMILES, and one step's rate isn't a film's etch rate. The functionals' values are def2-TZVPD single points by PySCF 2.15.1, in SMD water unless another continuum is named, on B3LYP-D4's structures, which a learned potential proposed, and with B3LYP-D4's vibrations. Any CCSD(T) is Psi4 1.11's DLPNO, with MP2's correction to the basis limit and ωB97M-V's solvation. The separate reactants are the cluster alone, and the etchant with its waters, each at 1 mol/L but for water, which is pure. Every method's barrier is along the path whose top is the lowest found by ωB97M-V, though it may start from a minimum beside that path, and every method's highest free energy is on that same path, which needn't be the lowest by the other methods. These calculations missed their check against measurements. ωB97M-V's barriers are 13 kJ/mol (17%) off on average for molecules in water, and order 49 of 53 clearly different pairs rightly, but its differences are about as far off as the measured ones are large. Against films' etch rates it's 27 kJ/mol (30%) off for Si, Ge and their compounds, and 44 (54%) too low for metals' oxides. It orders only 24 of 35 clear pairs of films rightly, and wrongly makes nitride faster than silica in dilute HF, and Ge slower than Si in H₂O₂.", "The continuum alone hydrates a small ion too weakly, so with few waters the separate reactants lie too high, by tens of kJ/mol where there are none, and the levels above them are too low. The barrier can still be much higher, with so little water to carry a proton or hydrate the group that leaves."], "members": [{"member": "SiH₂(SiH₃)–SiH₃", "note": "Associative.", "ωB97M-V": 73.6, "PBE0-D3(BJ)": 83.4, "r²SCAN-D4": 76.0, "LC-ωPBE-D3(BJ)": 95.6, "CCSD(T)": 82.7, "ωB97M-V in C-PCM": 75.1}, {"member": "Si(SiH₃)F₂–SiH₃", "note": "Associative.", "ωB97M-V": 61.0, "PBE0-D3(BJ)": 58.3, "r²SCAN-D4": 54.3, "LC-ωPBE-D3(BJ)": 73.7, "CCSD(T)": 62.5, "ωB97M-V in C-PCM": 61.3}], "agreement": {"margin": 4.0, "all methods": {"on_each_member's_sign": {"agree": 2, "disagree": 0}, "on_each_pair's_order": {"agree": 1, "disagree": 0}}, "PBE0-D3(BJ) against ωB97M-V": {"on_each_member's_sign": {"agree": 2, "disagree": 0}, "on_each_pair's_order": {"agree": 1, "disagree": 0}, "mean_difference": 3.55, "mean_absolute_difference_as_percent_of_the_mean_size": 9.3, "mean_absolute_difference_in_changes_between_members_as_percent_of_their_mean_size": 99.2}, "r²SCAN-D4 against ωB97M-V": {"on_each_member's_sign": {"agree": 2, "disagree": 0}, "on_each_pair's_order": {"agree": 1, "disagree": 0}, "mean_difference": -2.15, "mean_absolute_difference_as_percent_of_the_mean_size": 6.8, "mean_absolute_difference_in_changes_between_members_as_percent_of_their_mean_size": 72.2}, "LC-ωPBE-D3(BJ) against ωB97M-V": {"on_each_member's_sign": {"agree": 2, "disagree": 0}, "on_each_pair's_order": {"agree": 1, "disagree": 0}, "mean_difference": 17.4, "mean_absolute_difference_as_percent_of_the_mean_size": 25.8, "mean_absolute_difference_in_changes_between_members_as_percent_of_their_mean_size": 73.8}, "CCSD(T) against ωB97M-V": {"on_each_member's_sign": {"agree": 2, "disagree": 0}, "on_each_pair's_order": {"agree": 1, "disagree": 0}, "mean_difference": 5.3, "mean_absolute_difference_as_percent_of_the_mean_size": 7.9, "mean_absolute_difference_in_changes_between_members_as_percent_of_their_mean_size": 60.3}, "ωB97M-V in C-PCM against ωB97M-V": {"on_each_member's_sign": {"agree": 2, "disagree": 0}, "on_each_pair's_order": {"agree": 1, "disagree": 0}, "mean_difference": 0.9, "mean_absolute_difference_as_percent_of_the_mean_size": 1.3, "mean_absolute_difference_in_changes_between_members_as_percent_of_their_mean_size": 9.5}}}, {"quantity": "the path's highest free energy above the separate reactants at 25 °C, in kJ/mol", "methods_and_checks": ["Each cluster is a free molecule, whose name gives the bond that breaks after a dash, or as atoms 1 and 2 of its SMILES, and one step's rate isn't a film's etch rate. The functionals' values are def2-TZVPD single points by PySCF 2.15.1, in SMD water unless another continuum is named, on B3LYP-D4's structures, which a learned potential proposed, and with B3LYP-D4's vibrations. Any CCSD(T) is Psi4 1.11's DLPNO, with MP2's correction to the basis limit and ωB97M-V's solvation. The separate reactants are the cluster alone, and the etchant with its waters, each at 1 mol/L but for water, which is pure. Every method's barrier is along the path whose top is the lowest found by ωB97M-V, though it may start from a minimum beside that path, and every method's highest free energy is on that same path, which needn't be the lowest by the other methods. These calculations missed their check against measurements. ωB97M-V's barriers are 13 kJ/mol (17%) off on average for molecules in water, and order 49 of 53 clearly different pairs rightly, but its differences are about as far off as the measured ones are large. Against films' etch rates it's 27 kJ/mol (30%) off for Si, Ge and their compounds, and 44 (54%) too low for metals' oxides. It orders only 24 of 35 clear pairs of films rightly, and wrongly makes nitride faster than silica in dilute HF, and Ge slower than Si in H₂O₂.", "The continuum alone hydrates a small ion too weakly, so with few waters the separate reactants lie too high, by tens of kJ/mol where there are none, and the levels above them are too low. The barrier can still be much higher, with so little water to carry a proton or hydrate the group that leaves."], "members": [{"member": "SiH₂(SiH₃)–SiH₃", "ωB97M-V": 73.6, "PBE0-D3(BJ)": 83.4, "r²SCAN-D4": 76.0, "LC-ωPBE-D3(BJ)": 95.6, "CCSD(T)": 82.7, "ωB97M-V in C-PCM": 75.1}, {"member": "Si(SiH₃)F₂–SiH₃", "ωB97M-V": 43.0, "PBE0-D3(BJ)": 50.6, "r²SCAN-D4": 39.2, "LC-ωPBE-D3(BJ)": 66.2, "CCSD(T)": 48.5, "ωB97M-V in C-PCM": 44.1}], "agreement": {"margin": 4.0, "all methods": {"on_each_member's_sign": {"agree": 2, "disagree": 0}, "on_each_pair's_order": {"agree": 1, "disagree": 0}}, "PBE0-D3(BJ) against ωB97M-V": {"on_each_member's_sign": {"agree": 2, "disagree": 0}, "on_each_pair's_order": {"agree": 1, "disagree": 0}, "mean_difference": 8.7, "mean_absolute_difference_as_percent_of_the_mean_size": 14.9, "mean_absolute_difference_in_changes_between_members_as_percent_of_their_mean_size": 7.2}, "r²SCAN-D4 against ωB97M-V": {"on_each_member's_sign": {"agree": 2, "disagree": 0}, "on_each_pair's_order": {"agree": 1, "disagree": 0}, "mean_difference": -0.7, "mean_absolute_difference_as_percent_of_the_mean_size": 5.3, "mean_absolute_difference_in_changes_between_members_as_percent_of_their_mean_size": 20.3}, "LC-ωPBE-D3(BJ) against ωB97M-V": {"on_each_member's_sign": {"agree": 2, "disagree": 0}, "on_each_pair's_order": {"agree": 1, "disagree": 0}, "mean_difference": 22.6, "mean_absolute_difference_as_percent_of_the_mean_size": 38.8, "mean_absolute_difference_in_changes_between_members_as_percent_of_their_mean_size": 3.9}, "CCSD(T) against ωB97M-V": {"on_each_member's_sign": {"agree": 2, "disagree": 0}, "on_each_pair's_order": {"agree": 1, "disagree": 0}, "mean_difference": 7.3, "mean_absolute_difference_as_percent_of_the_mean_size": 12.5, "mean_absolute_difference_in_changes_between_members_as_percent_of_their_mean_size": 11.8}, "ωB97M-V in C-PCM against ωB97M-V": {"on_each_member's_sign": {"agree": 2, "disagree": 0}, "on_each_pair's_order": {"agree": 1, "disagree": 0}, "mean_difference": 1.3, "mean_absolute_difference_as_percent_of_the_mean_size": 2.2, "mean_absolute_difference_in_changes_between_members_as_percent_of_their_mean_size": 1.3}}}]}